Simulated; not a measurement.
{"formula": "Eu4BiI5", "space_group": "C2/m", "property": "magnetic ground state among collinear orders", "method": {"name": "r²SCAN+rVV10", "program": "dft", "known_error": "On compounds whose moments are Eu's in our tests, it told rightly whether a magnet has a net moment or is an antiferromagnet in 40 of 65, gave a net moment to 25 of the 51 antiferromagnets, and gave moments to all 6 that have no magnetic order. Its competing phases and elements may have used any of our builds. Put on one zero, their energies agreed within 0.13 meV per atom in nine of ten, but about one magnetic run in fifty ended in another state."}, "notes": ["The moments are spins alone, and a site's is that within a sphere whose radius is about 0.4 of its atom's shortest bond.", "A label such as Eu1 counts that element's sites, in the structure's order.", "The values with spin–orbit coupling rest on a further run, with no atom moved and the spins started along c. All the others leave it out.", "r²SCAN can make the volume of a compound of divalent Eu 5% too small.", "r²SCAN puts europium's filled 4f states too high, so the real gap may be much wider than r²SCAN's.", "The ground state's band edges weren't searched for again with spin–orbit coupling, so its gap with that may be too wide. The ground state's two gaps alone don't show whether spin–orbit coupling has inverted the bands.", "With spin–orbit coupling a gap in r²SCAN+rVV10 is usually too narrow, unless the bands are inverted, so it needn't be nearer the real one than the gap without."], "caution": "Some of these results are doubtful; see the notes after them.", "structure": {"cell": {"a": 20.224, "b": 4.671, "c": 9.156, "beta": 105.29}, "sites": [["Eu", "4i", 0.165, 0, 0.1003], ["Eu", "4i", 0.4954, 0, 0.7534], ["Bi", "2a", 0, 0, 0], ["I", "2c", 0, 0, 0.5], ["I", "4i", 0.3329, 0, 0.1576], ["I", "4i", 0.3282, 0, 0.6518]], "relaxed_in": "r²SCAN+rVV10", "starting_structure": "a guess, made by putting other elements into another crystal's structure, and relaxing or resizing it with learned potentials"}, "values": {"magnetic_order": "antiferromagnetic", "kind_of_order_is_decided_in_this_method": true, "net_moment_μB_per_formula_unit": 0.0, "site_moments_μB": {"Eu1": [6.94, -6.94], "Eu2": [6.94, -6.94], "I3": [0.03, -0.03]}, "with_spin_orbit": {"sizes_of_spin_moments_μB": {"Eu": 6.91}}, "without_it_on_the_same_k_points": {"sizes_of_spin_moments_μB": {"Eu": 6.94}}, "list_of_orders": [{"order": "the ground state's order (spins opposed in all of the Eu2–Eu2 pairs at 4.46 Å, none of the Eu1–Eu2 pairs at 4.48 Å, none of the Eu2–Eu2 pairs at 4.69 Å, none of the Eu1–Eu1 pairs at 4.89 Å, none of the Eu2–Eu2 pairs at 6.62 Å and all of the Eu1–Eu2 pairs at 6.64 Å)", "energy_meV_per_magnetic_atom": -2.9}, {"order": "spins opposed in all of the Eu2–Eu2 pairs at 4.46 Å, none of the Eu1–Eu2 pairs at 4.48 Å, none of the Eu2–Eu2 pairs at 4.69 Å, all of the Eu1–Eu1 pairs at 4.89 Å, none of the Eu2–Eu2 pairs at 6.62 Å and none of the Eu1–Eu2 pairs at 6.64 Å", "energy_meV_per_magnetic_atom": -2.2}, {"order": "spins opposed in all of the Eu2–Eu2 pairs at 4.46 Å, all of the Eu1–Eu2 pairs at 4.48 Å, none of the Eu2–Eu2 pairs at 4.69 Å, none of the Eu1–Eu1 pairs at 4.89 Å, none of the Eu2–Eu2 pairs at 6.62 Å and none of the Eu1–Eu2 pairs at 6.64 Å", "energy_meV_per_magnetic_atom": -2.1}, {"order": "spins opposed in all of the Eu2–Eu2 pairs at 4.46 Å, none of the Eu1–Eu2 pairs at 4.48 Å, all of the Eu2–Eu2 pairs at 4.69 Å, none of the Eu1–Eu1 pairs at 4.89 Å, all of the Eu2–Eu2 pairs at 6.62 Å and all of the Eu1–Eu2 pairs at 6.64 Å", "energy_meV_per_magnetic_atom": -1.7}, {"order": "parallel spins", "energy_meV_per_magnetic_atom": 0}]}, "ground_state": {"method": "r²SCAN+rVV10", "program": "dft", "energy_above_hull_meV_per_atom": 8}, "notes_on_the_results": {"notes": ["By their coarse meshes of k-points, the list's energies can be several meV off.", "Spins are opposed in all of the Eu2–Eu2 pairs at 4.47 Å and in none of the Eu1–Eu2 pairs at 4.48 Å. The pairs that I bridges at over 140° are Eu–I–Eu at 6.62 Å (180°), all parallel; and Eu–I–Eu at 6.64 Å (175°), all opposed.", "This is the lowest state found from 27 collinear starts. The list's distances and energies, per Eu, are from rougher runs with fewer k-points, on the structure relaxed from parallel spins. With the two compared states relaxed and with the full k-points, this state lies 2.8 meV per Eu below parallel spins. The list leaves out further states, from −1.1 up. In the list, the state at 0 is a metal."]}}